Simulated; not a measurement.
{"material": "Fd-3m SrPd₂(100) on Fm-3m BaO(100)", "family": "metals on semiconductors and insulators", "design": {"substrate": "BaO", "film": "SrPd2", "fit": 1}, "method": "One abrupt interface between two stoichiometric slabs in vacuum, at 0 K, with the film strained to the substrate. Indices are on the axes of each space group's standard setting. Each crystal was relaxed beforehand in r²SCAN+rVV10 in VASP. The learned potential PET-MAD ranked its faces and endings, and with D3 chose the arrangement, and but for magnetic metals and some other magnets set the film's thinning and inner displacements and each slab's far face, which DFT holds as they are. r²SCAN+rVV10 in our DFT code (PAW, 480 eV, dipole correction) relaxed up to 6 Å on each side of the interface, and the same atoms of each slab alone, for up to three pairs of endings. The values are those of the pair with the highest work of separation less the cost of its two cuts, which is the potential's less what the bare slabs gain in DFT. Band edges are those of the unstrained bulk crystals in HSE06, plus any spin–orbit shift from r²SCAN in VASP, lined up by the atoms' potentials in each slab's middle, and followed to the interface along any field there.", "check_against_measurements": {"summary": "The barriers were compared with published measurements on 249 pairs, whatever face was measured and with a pair's two barriers related by its measured gap, and were 0.45 eV off for electrons and 0.53 for holes (root mean square), with the largest misses on wide gaps. Their differences between two substrates under one metal beat predicting none, though for electrons only narrowly without the gaps of over 5 eV, but those between two metals on one substrate didn't: they were 0.44 eV off against 0.38, though 70% of those measured at 0.2 eV or more had the right sign. The works were compared with those of 62 pairs, mostly from liquid drops on ceramics or glass and then raised by 28% (the median by which the solid metals' calculated surface energies exceed their liquids' measured surface tensions), and were 0.76 J/m² too high on average, most of all on nitrides, SiC and diamond, and their differences were worse than predicting none (1.04 against 0.54 J/m²). The dipole is unchecked. Where two metals' barriers were calculated to differ by 0.65 eV or more, the measured difference was typically a third of that, so a ranking of metals is the calculation's, and may not hold in real contacts. The 25 electron barriers that were calculated at 0.6 eV or less, with 1.5 eV or more for holes, were 0.5 eV too low on average. About a fifth of the library was added after this comparison: most of its magnets, ordered alloys and semimetals, every crystal of over 24 atoms, and those with Pr, Nd or a noble gas. Eleven electron barriers with those metals, seven of them Cr's, were then 0.77 eV off, or 0.43 without Cr on BN, which was 2.2 eV too low. Three more were stopped unfinished.", "properties": {"electron barrier": {"bar": "missed, with an error in a change of substrate of 0.63 eV, against a bar of 0.40 and 1.31 for predicting no change", "least_change_taken_as_resolved": "0.65 eV"}, "hole barrier": {"bar": "missed, with an error in a change of substrate of 0.80 eV, against a bar of 0.40 and 1.71 for predicting no change", "least_change_taken_as_resolved": "0.8 eV"}}, "failed": {"a barrier's change between two metals on one substrate": "an error of 0.44 eV, against a bar of 0.40 and 0.38 for predicting no change", "work of separation": "an error in a change of 1.04 J/m², against a bar of 0.45 and 0.54 for predicting no change"}}, "known_limit": "Against measurements of liquid metals on crystals with a gap, this method's works of separation did worse than predicting no change. They are those of ideal, clean faces, and can be many times the measured ones, above all on diamond, SiC and nitrides. Our DFT code often warns that a k-mesh, which is shifted off Γ, lacks the crystal's symmetry. For 107 bulk crystals with that warning, the HSE06 gaps were within 0.1 eV of VASP's. Its effect on the slabs is untested.", "warnings": ["Nothing tests how far the two crystals would react in time, or whether this interface could be grown. Other faces, endings or oxygen contents can give very different values."], "substrate": {"formula": "BaO", "space_group": "Fm-3m", "lattice_lengths_A": [5.516, 5.516, 5.516], "face": "(100)", "cells_in_the_ending": 1, "outer_planes_before_relaxing": "BaO, BaO at 2.8 Å", "on_the_relaxed_bare_face": "each element's outermost atom lies at a depth of 0.0 Å for Ba and 0.1 Å for O", "hse06_gap_eV": 3.23, "r2scan_rvv10_gap_without_spin_orbit_coupling_eV": 2.27, "spin_orbit_coupling_included": true, "bare_ionisation_energy_eV": 4.07, "bare_electron_affinity_eV": 0.84}, "film": {"formula": "SrPd2", "space_group": "Fd-3m", "lattice_lengths_A": [7.834, 7.834, 7.834], "face": "(100)", "cells_in_the_ending": 1, "outer_planes_before_relaxing": "Pd, Sr at 1.0 Å, Pd₂ at 2.0 Å, Sr at 2.9 Å (the cut goes through a plane of Pd₂, and leaves it partly filled, with Pd)", "on_the_relaxed_bare_face": "each element's outermost atom lies at a depth of 0.0 Å for Pd and 0.4 Å for Sr", "note": "The lattice lengths are the unstrained crystal's, and the bare levels the strained film's.", "bare_work_function_eV": 3.12}, "fit": "1 cell of SrPd₂(100) on 2 of BaO(100), with [01-1] along [001], in 30.4 Å² and 46 atoms; the film is strained by −0.4% and −0.4% in the plane and +0.7% along its normal", "values": {"electron_barrier_eV": 0.45, "hole_barrier_eV": 2.77, "work_of_separation_J_per_m2": 1.3, "shortest_distance_across_A": 2.16, "interface_dipole_eV": 1.83}, "standard_errors": {}, "definitions": {"electron_barrier_eV": "The substrate's conduction edge less the Fermi level.", "hole_barrier_eV": "The Fermi level less the substrate's valence edge.", "work_of_separation_J_per_m2": "The energy to part the interface into two relaxed slabs, with the film still strained.", "shortest_distance_across_A": "The shortest distance between an atom of the substrate and one of the film.", "interface_dipole_eV": "How far joining raises the film's levels against the substrate's, from where a common vacuum level puts them."}, "search": ["the learned potential PET-MAD, with D3's dispersion, relaxed 30 placings of 3 pairs of endings, and has a work of separation of 1.41 J/m² for this one", "BaO ends, before relaxing and in one cell of its face, in BaO, BaO at 2.8 Å", "SrPd₂ ends, before relaxing and in one cell of its face, in Pd, Sr at 1.0 Å, Pd₂ at 2.0 Å, Sr at 2.9 Å (the cut goes through a plane of Pd₂, and leaves it partly filled, with Pd)"], "other_endings": ["in the same DFT with SrPd₂ ending in Pd₂, Sr at 1.0 Å, Pd₂ at 2.0 Å, Sr at 2.9 Å, which ranks 0.10 J/m² behind: electron barrier 0.78 eV, hole barrier 2.45 eV, dipole +2.23 eV and work of separation 1.08 J/m², with a bare work function of 3.84 eV for SrPd₂ and Pd–O nearest across (its joined cell's furthest atom, of Sr, moved 0.51 Å)", "in the same DFT with SrPd₂ ending in Sr, Pd₂ at 1.0 Å, Sr at 2.0 Å, Pd₂ at 2.9 Å, which ranks 0.36 J/m² behind: electron barrier 0.48 eV, hole barrier 2.74 eV, dipole +1.16 eV and work of separation 0.83 J/m², with a bare work function of 2.48 eV for SrPd₂ and Sr–O nearest across (its joined cell's furthest atom, of O, moved 0.33 Å)"], "bonding": "shortest distance across 2.16 Å (Pd–O, the film's atom first); contacts within 1.17 times their covalent radii and 0.7 Å of both atoms' shortest: Pd–O 3.3 per nm² at 2.16 Å, Sr–O 3.3 per nm² at 2.48 Å", "structure": {"cell_A": [[3.901, 3.901, 0.0], [-3.901, 3.901, 0.0], [0.0, 0.0, 43.2]], "symbols": "Ba O Ba O Ba O Ba O Ba O Ba O Ba O Ba O Ba O Ba O Ba O Ba O Ba O Ba O Pd Sr Pd Pd Sr Pd Pd Sr Pd Pd Sr Pd Pd Sr Pd Pd Sr Pd", "substrate_atoms": 28, "positions_from_the_learned_potential_A": [[-0.0, 3.9, 6.68], [-1.96, 5.84, 6.82], [1.95, 1.95, 9.41], [-0.01, 3.9, 9.35], [-0.0, 3.9, 12.19], [1.95, 1.95, 12.19], [-1.95, 5.85, 14.95], [-0.0, 3.9, 14.95], [0.0, 3.9, 17.7], [1.95, 1.95, 17.7], [1.93, 1.96, 20.48], [-0.02, 3.94, 20.55], [-3.84, 3.84, 23.23], [1.92, 2.0, 23.38], [-0.0, 7.8, 6.68], [1.95, 5.84, 6.82], [-1.95, 1.95, 9.41], [3.89, 3.9, 9.35], [0.0, 0.0, 12.19], [1.95, 5.85, 12.19], [-1.95, 1.95, 14.95], [0.0, 0.0, 14.95], [0.0, 0.0, 17.7], [1.95, 5.85, 17.7], [-1.93, 1.93, 20.43], [-3.86, 3.88, 20.53], [-0.05, 3.96, 23.21], [-1.81, 1.82, 22.97], [0.45, 3.45, 36.52], [3.35, 4.45, 36.14], [0.41, 5.44, 34.78], [-1.54, 3.5, 34.78], [1.42, 2.48, 33.88], [-3.5, 3.5, 32.91], [-1.52, 1.53, 32.88], [-0.54, 4.45, 31.92], [0.43, 1.53, 30.94], [2.38, 3.48, 30.94], [-2.5, 2.51, 29.97], [0.44, 3.46, 28.99], [-1.52, 5.43, 28.99], [3.34, 4.46, 27.97], [0.44, 5.41, 27.09], [-1.52, 3.46, 27.09], [1.59, 2.32, 25.78], [-1.79, 1.8, 25.1]], "relaxed_positions_A": [[-0.0, 3.9, 6.68], [-1.96, 5.84, 6.82], [1.95, 1.95, 9.41], [-0.01, 3.9, 9.35], [0.0, 3.9, 12.19], [1.95, 1.95, 12.19], [-1.95, 5.85, 14.95], [0.0, 3.9, 14.95], [0.0, 3.9, 17.7], [1.95, 1.95, 17.7], [1.92, 1.98, 20.5], [-0.05, 3.95, 20.51], [-3.86, 3.86, 23.23], [1.9, 2.01, 23.39], [-0.0, 7.8, 6.68], [1.95, 5.84, 6.82], [-1.95, 1.95, 9.41], [3.89, 3.9, 9.35], [0.0, 0.0, 12.19], [1.95, 5.85, 12.19], [-1.95, 1.95, 14.95], [0.0, 0.0, 14.95], [0.0, 0.0, 17.7], [1.95, 5.85, 17.7], [-1.95, 1.95, 20.42], [-3.88, 3.88, 20.48], [-0.06, 3.96, 23.24], [-1.82, 1.83, 22.93], [0.48, 3.41, 36.58], [3.38, 4.41, 36.2], [0.44, 5.41, 34.83], [-1.51, 3.46, 34.84], [1.46, 2.44, 33.94], [-3.46, 3.46, 32.97], [-1.49, 1.49, 32.94], [-0.51, 4.41, 31.98], [0.46, 1.49, 31.0], [2.41, 3.44, 31.0], [-2.47, 2.47, 30.02], [0.48, 3.43, 29.03], [-1.49, 5.4, 29.03], [3.38, 4.42, 28.04], [0.47, 5.38, 27.12], [-1.47, 3.43, 27.12], [1.6, 2.3, 25.84], [-1.8, 1.8, 25.09]], "largest_force_eV_per_A": 0.064}, "run_times": ["structure search with the learned potential PET-MAD and D3 (46 atoms): 117 s on 16 vCPUs (AMD EPYC).", "r²SCAN+rVV10 potentials and edges of a bulk crystal in our DFT code (2 atoms): 4 s on 16 vCPUs (AMD EPYC).", "HSE06 band edges of a bulk crystal in our DFT code (2 atoms): 5 s on 16 vCPUs (AMD EPYC).", "r²SCAN+rVV10 relaxation of a slab in our DFT code (46 atoms): 632 s on 16 vCPUs (Intel Xeon).", "r²SCAN+rVV10 single point of a slab in our DFT code, 7 runs (18 to 46 atoms): 24 to 317 s each on 16 vCPUs (Intel Xeon).", "r²SCAN+rVV10 relaxation of a slab in our DFT code, 6 runs (18 to 46 atoms): 21 to 293 s each on 16 vCPUs (AMD EPYC, Intel Xeon)."]}